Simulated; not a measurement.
{"series": "Adsorption of butyl compounds, BuX, on Si(100)-(2×1), with one OH and one H on each dimer, and every OH on the same side of the row", "what_changes": "the head group X", "about": "These values are gathered from the members' own records, and the series may have further members that aren't given here. A pair of members is compared in the methods that have both. The methods disagree on it if two put it in opposite orders, each by more than any stated margin, and it's otherwise too close to tell if one is within that margin. Signs are counted likewise. A percentage is null where the mean size is within the margin. Agreement between methods doesn't show that they're right.", "quantities": [{"quantity": "adsorption energy, in eV", "methods_and_checks": ["Plane-wave PAW DFT, with one adsorbate in a periodic slab's cell. A learned potential proposed the poses, r²SCAN+rVV10 relaxed the best, and the other functionals took its lowest structure, which they relaxed again on metals and left as it was elsewhere, so another form may be lower in them. Each value is for the lowest structure found in which the adsorbate stays whole, counted from the clean slab and the free adsorbate, and is negative for binding. A member that reacted in every start, or in effect in its lowest structure, is missing. Reactions weren't searched for and no barrier was calculated, so a member with no remark on a lower product may be only metastable too. Members can also differ in their cell, as each one's coverage shows, and unlike surfaces in their slab's thickness and in how fully they're ended."], "members": [{"member": "BuNH2", "note": "0.8 per nm²; hydrogen-bonded; counted from a metastable form of the clean slab; its class is unchecked against measurements", "r²SCAN+rVV10": -0.95, "rev-vdW-DF2": -0.93, "RPBE-D3": -0.89, "HSE06-D3": -0.96, "ωB97M-V": -0.89}, {"member": "BuSH", "note": "0.8 per nm²; hydrogen-bonded; counted from a metastable form of the clean slab; its class is unchecked against measurements", "r²SCAN+rVV10": -0.66, "rev-vdW-DF2": -0.65, "RPBE-D3": -0.62, "HSE06-D3": -0.71, "ωB97M-V": -0.65}, {"member": "BuPO3H2", "note": "0.4 per nm²; hydrogen-bonded; counted from a metastable form of the clean slab; its class is unchecked against measurements", "r²SCAN+rVV10": -1.19, "rev-vdW-DF2": -1.13, "RPBE-D3": -0.99, "HSE06-D3": -1.26, "ωB97M-V": -1.19}], "agreement": {"margin": 0.05, "all methods": {"on_each_member's_sign": {"agree": 3, "disagree": 0}, "on_each_pair's_order": {"agree": 3, "disagree": 0}}, "rev-vdW-DF2 against r²SCAN+rVV10": {"on_each_member's_sign": {"agree": 3, "disagree": 0}, "on_each_pair's_order": {"agree": 3, "disagree": 0}, "mean_difference": 0.03, "mean_absolute_difference_as_percent_of_the_mean_size": 3.2, "mean_absolute_difference_in_changes_between_members_as_percent_of_their_mean_size": 9.4}, "RPBE-D3 against r²SCAN+rVV10": {"on_each_member's_sign": {"agree": 3, "disagree": 0}, "on_each_pair's_order": {"agree": 3, "disagree": 0}, "mean_difference": 0.1, "mean_absolute_difference_as_percent_of_the_mean_size": 10.7, "mean_absolute_difference_in_changes_between_members_as_percent_of_their_mean_size": 30.2}, "HSE06-D3 against r²SCAN+rVV10": {"on_each_member's_sign": {"agree": 3, "disagree": 0}, "on_each_pair's_order": {"agree": 3, "disagree": 0}, "mean_difference": -0.0433, "mean_absolute_difference_as_percent_of_the_mean_size": 4.6, "mean_absolute_difference_in_changes_between_members_as_percent_of_their_mean_size": 11.3}, "ωB97M-V against r²SCAN+rVV10": {"on_each_member's_sign": {"agree": 3, "disagree": 0}, "on_each_pair's_order": {"agree": 3, "disagree": 0}, "mean_difference": 0.0233, "mean_absolute_difference_as_percent_of_the_mean_size": 2.5, "mean_absolute_difference_in_changes_between_members_as_percent_of_their_mean_size": 11.3}}}]}